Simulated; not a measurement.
{"property": "nucleation of a metal on a surface: a small cluster, flat against heaped", "metal": "Au", "atoms": 5, "substrate": "Al(111)", "series": ["Au clusters on Al(111), by the number of atoms", "Clusters of 5 atoms on Al(111), by the metal", "Clusters of 5 Au atoms, by the substrate"], "slab": "The slab was cut from the bulk crystal, and its lowest 32 atoms are held. Its cell has 64 atoms.", "method": "Plane-wave PAW DFT, with a dipole correction, a 3×3 k-mesh and 0.15 eV of Gaussian smearing, from which the energies are extrapolated to none. r²SCAN+rVV10 (cutoff 450 eV) chose the structures. RPBE (420 eV) and PBEsol (420 eV) relaxed those again wherever they give a value, with no wider search. Each of these has its own lattice constant. In the DFT code each final energy had a search for lower electronic states with collinear spins, which doesn't try every magnetic order. There is no spin–orbit, zero-point or thermal term, and no vibrations were calculated. The free atom is in each method's lowest state, which needn't be the real atom's.", "search": "The learned potentials PET-MAD-S v1.6.0 and PET-OMat-S v1.0.0 (with D3) relaxed 200 random, grown and altered starts, and any that split or came within 4.3 Å of its periodic image was dropped. r²SCAN+rVV10 at 450 eV on a 2×2 k-mesh shifted off Γ began to relax 22 of their low structures, and went on with 7, of which 4 had the full settings. A potential also chose some of the relaxations' steps, but every structure here ends on DFT's own forces (at most 0.06 eV/Å, or 0.08 in the other relaxed methods).", "definitions": "A cluster is heaped if an atom sits on top of others, or stands over 1.2 Å above one and clearly further from the slab, so an upright one counts. Any other is called flat, and can be tilted, puckered or even three-dimensional. Either may be a saddle. One under which a bond of the slab has parted counts apart, as reacted. Reactions, alloying and defects weren't searched for. But for their difference, the energies are of the lower of flat and heaped, and a positive binding is a gain.", "known_errors": "This method missed our own marks against measurements. In r²SCAN+rVV10, dimers' binding on metals had a median error of 47% (0.09 eV; always guessing the measured median gives 34%), too strong in 6 of 14, with the right sign in 10 of 11 changes over 0.1 eV. Lone atoms' binding, nearly all on metals, had a median error of 26% (0.53 eV; always guessing the measured median gives 15%), too strong in 21 of 26, with the right sign in 48 of 62 changes over 0.1 eV. Whether the flat cluster of six is the lower gave the observed wetting in 50 of 59 pairs, and wrongly said 'wets' in 9 and 'does not wet' in 0, while guessing that metals alone are wetted gets 50. No nitride, silica or passivated face was among these. A search of twice the effort from another seed, on 25 random pairs of this sort, ended over 0.1 eV lower for 8 of 129 structures and as much higher for 1 (by at most 1.2 eV, or 11% of that one's binding against free atoms). It found 6 forms that the first hadn't, and missed 3. With a denser mesh (and a metal one layer thicker) or a wider sheet, the binding per atom of 12 clusters of four against free atoms moved by at most 0.09 eV (2%). Heaped less flat moved by at most 0.11 eV (10% of its mean size), but for one case whose new search missed the lowest heap, by 2.0 eV.", "doubts": ["Some of these results are doubtful; see the notes after them."], "energies_eV": {"heaped less flat, for the whole cluster (positive if flat is lower)": {"r²SCAN+rVV10": 0.56, "RPBE": 0.47, "PBEsol": 0.67}, "binding per atom, against lone adatoms": {"r²SCAN+rVV10": 0.17, "RPBE": 0.01, "PBEsol": 0.17}, "binding of the last atom, against a lone adatom": {"r²SCAN+rVV10": 0.26, "RPBE": 0.01, "PBEsol": 0.24}, "energy per atom over the bulk metal": {"r²SCAN+rVV10": -0.05, "RPBE": -0.43, "PBEsol": -0.21}, "binding per atom, against free atoms": {"r²SCAN+rVV10": 3.87, "RPBE": 2.89, "PBEsol": 3.94}, "binding against two clusters, of 3 and 2 atoms": {"r²SCAN+rVV10": 0.26, "RPBE": -0.08, "PBEsol": 0.22}}, "agreement_on_the_sign": {"heaped less flat, for the whole cluster (positive if flat is lower)": "all 3 methods agree", "binding per atom, against lone adatoms": "too close to tell, as a value is within 0.04 eV of zero"}, "structures_in_r²SCAN+rVV10": {"surface_cell_ang": [[11.28, 0.0], [5.64, 9.77]], "flat": {"shape": "planar", "raised_atoms": 0, "distances_between_neighbours_ang": [2.82, 2.82, 2.85, 2.87, 2.87, 2.95, 2.95], "each_atom's_nearest_in_the_slab_ang": ["Al 2.49, Al 2.56, Al 2.61", "Al 2.59, Al 2.59, Al 2.67", "Al 2.49, Al 2.56, Al 2.61", "Al 2.49, Al 2.54, Al 2.55", "Al 2.49, Al 2.54, Al 2.55"], "heights_over_the_clean_slab's_highest_atom_but_H_ang": [1.9, 1.98, 1.9, 1.87, 1.87], "largest_move_of_a_slab_atom_but_H_ang": 0.15, "atoms'_Hirshfeld_moments_muB": [0.0, 0.0, 0.0, 0.0, 0.0], "moment_of_the_cell_muB": 0.0, "work_function_eV": 4.49, "binding_within_the_cluster_lifted_off_and_frozen_eV": 8.5, "binding_of_that_frozen_cluster_to_the_slab_eV": 10.85, "distance_to_its_periodic_image_ang": 5.6, "atoms_from_its_middle_ang": ["Au -0.60 -1.99 0.00", "Au 0.92 0.53 0.08", "Au -2.03 0.48 0.00", "Au 2.27 -1.95 -0.04", "Au -0.55 2.94 -0.04"], "nearest_slab_atoms_ang": ["Al -2.06 -2.84 -1.84", "Al -3.49 -0.36 -1.84", "Al -0.54 4.66 -1.84", "Al 3.76 -2.79 -1.84", "Al 2.40 -0.24 -1.91", "Al 0.99 2.19 -1.90", "Al -2.09 2.18 -1.91", "Al 0.84 -2.90 -1.92", "Al -0.55 -0.32 -2.00"]}, "heaped": {"shape": "three-dimensional", "raised_atoms": 1, "distances_between_neighbours_ang": [2.68, 2.73, 2.77, 2.83, 2.87, 2.91, 3.07], "each_atom's_nearest_in_the_slab_ang": ["Al 3.62", "Al 2.51, Al 2.51, Al 2.55", "Al 2.46, Al 2.53, Al 2.68", "Al 2.50, Al 2.53, Al 2.56", "Al 2.52, Al 2.53, Al 2.60"], "heights_over_the_clean_slab's_highest_atom_but_H_ang": [3.35, 1.87, 1.88, 1.88, 1.91], "largest_move_of_a_slab_atom_but_H_ang": 0.16, "bader_charge_e": -5.34, "atoms'_Hirshfeld_moments_muB": [0.0, 0.0, 0.0, 0.0, 0.0], "moment_of_the_cell_muB": 0.0, "work_function_eV": 4.61, "binding_within_the_cluster_lifted_off_and_frozen_eV": 8.0, "binding_of_that_frozen_cluster_to_the_slab_eV": 10.8, "distance_to_its_periodic_image_ang": 6.9, "atoms_from_its_middle_ang": ["Au 0.30 -0.14 1.18", "Au 0.66 -2.35 -0.31", "Au -0.89 1.83 -0.30", "Au 1.96 1.51 -0.30", "Au -2.03 -0.85 -0.27"], "nearest_slab_atoms_ang": ["Al -0.80 3.44 -2.16", "Al 3.54 0.85 -2.11", "Al 0.64 -4.09 -2.11", "Al 2.12 -1.56 -2.19", "Al -0.78 -1.66 -2.31", "Al -2.33 0.90 -2.16", "Al -3.67 -1.62 -2.03", "Al 0.58 0.83 -2.30", "Al 2.05 3.35 -2.09"]}}, "lone_adatom": {"binding_against_the_free_atom_eV": {"r²SCAN+rVV10": 3.7, "RPBE": 2.88, "PBEsol": 3.77}, "in_r²SCAN+rVV10": {"each_atom's_nearest_in_the_slab_ang": ["Al 2.49, Al 2.49, Al 2.49"], "heights_over_the_clean_slab's_highest_atom_but_H_ang": [1.8], "largest_move_of_a_slab_atom_but_H_ang": 0.13, "atoms'_Hirshfeld_moments_muB": [0.0], "moment_of_the_cell_muB": 0.0, "work_function_eV": 4.21}}, "free_atom's_unpaired_electrons": {"r²SCAN+rVV10": 1.0, "RPBE": 1.0, "PBEsol": 1.0}, "bulk_metal_cohesive_energy_eV": {"r²SCAN+rVV10": 3.82, "RPBE": 2.46, "PBEsol": 3.73}, "clean_slab_in_r²SCAN+rVV10": {"work_function_eV": 4.14}, "other_runs": "Those of the lone adatom, the clean slab and the other references are in this pair's record of two atoms, and each smaller cluster's in its own.", "notes_on_the_results": {"doubts": ["With 4 and 5 Au a learned potential gave a lower structure that came too near its periodic image, such as an endless chain, so a larger cell may hold a lower and longer shape."]}, "run_times": ["search for a cluster's structures on the learned potential PET-MAD-S v1.6.0 (69 atoms): 308 s on 8 vCPUs (AMD EPYC).", "search for a cluster's structures on the learned potential PET-OMat-S v1.0.0 (69 atoms): 244 s on 8 vCPUs (AMD EPYC).", "r²SCAN+rVV10 points of a first look at a cluster (first steps chosen on PET-MAD-S v1.6.0, corrected to them), in the DFT code, 11 runs (69 atoms): 33 to 259 s each on 8 vCPUs (AMD EPYC, AMD EPYC 9755, Intel Xeon).", "r²SCAN+rVV10 points of a first look at a cluster (first steps chosen on PET-OMat-S v1.0.0, corrected to them), in the DFT code, 11 runs (69 atoms): 30 to 94 s each on 8 vCPUs (AMD EPYC, AMD EPYC 9755, Intel Xeon).", "r²SCAN+rVV10 points that relax a cluster, with the search for lower states (first steps chosen on PET-MAD-S v1.6.0, corrected to them), in the DFT code, 2 runs (69 atoms): 284 to 440 s each on 16 vCPUs (Intel Xeon).", "r²SCAN+rVV10 points that relax a cluster, with the search for lower states (first steps chosen on PET-OMat-S v1.0.0, corrected to them), in the DFT code, 2 runs (69 atoms): 344 to 445 s each on 16 vCPUs (AMD EPYC 9755, Intel Xeon).", "RPBE points that relax a cluster, with the search for lower states (first steps chosen on PET-MAD-S v1.6.0, corrected to them), in the DFT code (69 atoms): 86 s on 16 vCPUs (AMD EPYC).", "PBEsol points that relax a cluster, with the search for lower states (first steps chosen on PET-MAD-S v1.6.0, corrected to them), in the DFT code (69 atoms): 166 s on 16 vCPUs (Intel Xeon).", "r²SCAN+rVV10 single points of a cluster lifted off its slab, with the search for lower states, in the DFT code, 2 runs (5 atoms): 102 to 106 s each on 8 vCPUs (Intel Xeon).", "RPBE points that relax a cluster, with the search for lower states (first steps chosen on PET-OMat-S v1.0.0, corrected to them), in the DFT code (69 atoms): 202 s on 16 vCPUs (Intel Xeon).", "PBEsol points that relax a cluster, with the search for lower states (first steps chosen on PET-OMat-S v1.0.0, corrected to them), in the DFT code (69 atoms): 111 s on 16 vCPUs (AMD EPYC)."]}